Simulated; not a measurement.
{"series": "Adsorption of the carboxylic acids, RCOOH, on bare monoclinic WO₃(001)", "what_changes": "the group R", "about": "These values are gathered from the members' own records, and the series may have further members that aren't given here. A pair of members is compared in the methods that have both. The methods disagree on it if two put it in opposite orders, each by more than any stated margin, and it's otherwise too close to tell if one is within that margin. Signs are counted likewise. A percentage is null where the mean size is within the margin. Agreement between methods doesn't show that they're right.", "quantities": [{"quantity": "adsorption energy, in eV", "methods_and_checks": ["Plane-wave PAW DFT, with one adsorbate in a periodic slab's cell. A learned potential proposed the poses, r²SCAN+rVV10 relaxed the best, and the other functionals took its lowest structure, which they relaxed again on metals and left as it was elsewhere, so another form may be lower in them. Each value is for the lowest structure found in which the adsorbate stays whole, counted from the clean slab and the free adsorbate, and is negative for binding. A member that reacted in every start, or in effect in its lowest structure, is missing. Reactions weren't searched for and no barrier was calculated, so a member with no remark on a lower product may be only metastable too. Members can also differ in their cell, as each one's coverage shows, and unlike surfaces in their slab's thickness and in how fully they're ended."], "members": [{"member": "HCOOH", "note": "0.9 per nm²; O bonded to the surface's W at 2.22 Å, hydrogen-bonded", "r²SCAN+rVV10": -1.28, "rev-vdW-DF2": -1.08, "RPBE-D3": -0.69, "HSE06-D3": -1.04, "ωB97M-V": -1.19}, {"member": "AcOH", "note": "0.9 per nm²; O bonded to the surface's W at 2.20 Å, hydrogen-bonded", "r²SCAN+rVV10": -1.47, "rev-vdW-DF2": -1.25, "RPBE-D3": -0.89, "HSE06-D3": -1.24, "ωB97M-V": -1.4}, {"member": "EtCOOH", "note": "0.9 per nm²; O bonded to the surface's W at 2.18 Å, hydrogen-bonded", "r²SCAN+rVV10": -1.52, "rev-vdW-DF2": -1.29, "RPBE-D3": -0.94, "HSE06-D3": -1.3, "ωB97M-V": -1.47}, {"member": "tBuCOOH", "note": "0.9 per nm²; O bonded to the surface's W at 2.20 Å, hydrogen-bonded", "r²SCAN+rVV10": -1.57, "rev-vdW-DF2": -1.29, "RPBE-D3": -0.96, "HSE06-D3": -1.34, "ωB97M-V": -1.53}, {"member": "CF3COOH", "note": "0.9 per nm²; O bonded to the surface's W at 2.25 Å, hydrogen-bonded; its class is unchecked against measurements", "r²SCAN+rVV10": -1.3, "rev-vdW-DF2": -1.05, "RPBE-D3": -0.67, "HSE06-D3": -1.02, "ωB97M-V": -1.21}], "agreement": {"margin": 0.05, "all methods": {"on_each_member's_sign": {"agree": 5, "disagree": 0}, "on_each_pair's_order": {"agree": 6, "disagree": 0, "too_close_to_tell": 4}}, "rev-vdW-DF2 against r²SCAN+rVV10": {"on_each_member's_sign": {"agree": 5, "disagree": 0}, "on_each_pair's_order": {"agree": 6, "disagree": 0, "too_close_to_tell": 4}, "mean_difference": 0.236, "mean_absolute_difference_as_percent_of_the_mean_size": 16.5, "mean_absolute_difference_in_changes_between_members_as_percent_of_their_mean_size": 23.8}, "RPBE-D3 against r²SCAN+rVV10": {"on_each_member's_sign": {"agree": 5, "disagree": 0}, "on_each_pair's_order": {"agree": 7, "disagree": 0, "too_close_to_tell": 3}, "mean_difference": 0.598, "mean_absolute_difference_as_percent_of_the_mean_size": 41.9, "mean_absolute_difference_in_changes_between_members_as_percent_of_their_mean_size": 16.3}, "HSE06-D3 against r²SCAN+rVV10": {"on_each_member's_sign": {"agree": 5, "disagree": 0}, "on_each_pair's_order": {"agree": 7, "disagree": 0, "too_close_to_tell": 3}, "mean_difference": 0.24, "mean_absolute_difference_as_percent_of_the_mean_size": 16.8, "mean_absolute_difference_in_changes_between_members_as_percent_of_their_mean_size": 16.3}, "ωB97M-V against r²SCAN+rVV10": {"on_each_member's_sign": {"agree": 5, "disagree": 0}, "on_each_pair's_order": {"agree": 7, "disagree": 0, "too_close_to_tell": 3}, "mean_difference": 0.068, "mean_absolute_difference_as_percent_of_the_mean_size": 4.8, "mean_absolute_difference_in_changes_between_members_as_percent_of_their_mean_size": 17.5}}}]}